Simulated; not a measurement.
{"series": "Pairs of Sn on a site of In with a defect on a site of P in zinc-blende InP, at the charge +2", "what_changes": "the partner", "about": "These values are gathered from the members' own records, and the series may have further members that aren't given here. A pair of members is compared in the methods that have both. The methods disagree on it if two put it in opposite orders, each by more than any stated margin, and it's otherwise too close to tell if one is within that margin. Signs are counted likewise. A percentage is null where the mean size is within the margin. Agreement between methods doesn't show that they're right.", "quantities": [{"quantity": "the relaxation volume with the Fermi level tied to the conduction band's edge, in Å³", "methods_and_checks": ["Plane-wave PAW DFT, from supercells' stresses, with each method on its own lattice. Against measurements, and as a share of their mean size, HSE06 missed the volumes of 12 dopants in Si, Ge, GaAs and diamond by 20% on average, the pressure shifts of 16 levels in Si, Ge, GaAs and InP by 19%, and the traceless dipoles of 6 defects in Si and diamond by 26%, with every clear sign right. Most of those levels' shifts are largely the band's own. No other host was checked, and so no oxide or nitride."], "members": [{"member": "O on a site of P", "note": "In the search this pair lay above its separated parts at every Fermi level, so it isn't bound, and would last only while they can't move.", "HSE06": 21.5, "DD-r²SCAN": 20.4, "r²SCAN": 19.9}, {"member": "a vacancy of P", "HSE06": 36.0, "DD-r²SCAN": 34.7, "r²SCAN": 34.0}], "agreement": {"margin": 0.7, "all methods": {"on_each_member's_sign": {"agree": 2, "disagree": 0}, "on_each_pair's_order": {"agree": 1, "disagree": 0}}, "DD-r²SCAN against HSE06": {"on_each_member's_sign": {"agree": 2, "disagree": 0}, "on_each_pair's_order": {"agree": 1, "disagree": 0}, "mean_difference": -1.2, "mean_absolute_difference_as_percent_of_the_mean_size": 4.2, "mean_absolute_difference_in_changes_between_members_as_percent_of_their_mean_size": 1.4}, "r²SCAN against HSE06": {"on_each_member's_sign": {"agree": 2, "disagree": 0}, "on_each_pair's_order": {"agree": 1, "disagree": 0}, "mean_difference": -1.8, "mean_absolute_difference_as_percent_of_the_mean_size": 6.3, "mean_absolute_difference_in_changes_between_members_as_percent_of_their_mean_size": 2.8}}}]}